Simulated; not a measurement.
{"property": "segregation of a dopant, solute or vacancy to a planar fault", "host": "SiC", "host_structure": "zinc-blende", "fault": "coherent twin boundary on (1 1 1)", "guest": "O on a site of Si, neutral", "series": ["Guests on sites of Si at the coherent twin boundary on (1 1 1) in zinc-blende SiC"], "definition": "A segregation energy is that of the cell with the guest at a site, less that with it at the reference, 8.5 Å from the fault's middle. A negative one means that the fault binds the guest. The twin is a rotated one, which keeps the crystal's polarity. The record is for this charge alone, which needn't be the stable one.", "method": "r²SCAN, with plane waves and PAW, in a fixed periodic cell of 336 sites, in which the faults lie 18 Å apart and the guest 10.7 Å from its images. The learned potential PET-MAD, which knows no charge, relaxed 24 starts, with the guest or its neighbours pushed off each site. r²SCAN relaxed every atom, from each ideal site and from a form off it, and from six pushes of the guest or a neighbour, shaken and without symmetry. The plane waves faded out smoothly about a cutoff of 540 eV, with Gaussian smearing of 0.01 eV, and energies are taken to zero width. The k-mesh was 2×2×1, shifted off Γ. The DFT code's search for lower electronic states ran on each final structure, and included magnetic ones. HSE06 and PBEsol repeated the main sites as single points on r²SCAN's structures, at 510 and 510 eV. The structures were scaled by 1.000 for PBEsol, which brings the pure host to that functional's own volume. There is no spin–orbit coupling, and no vibration or temperature. Neighbours are listed out to 2.30 Å, or to 1.22 times the nearest one's distance if that is more.", "known_errors": "No segregation energy has been checked against a measurement. Wider or longer cells moved ten guests' energies by 0.003 eV (3%) on average, and at most by 0.019. A search with about three times the starts, and harder shakes, changed one of 32 cases drawn at random by over 0.01 eV: an interstitial H, by 0.08. None of those guests had a lone pair.", "doubts": ["Some of these results are doubtful; see the notes after them."], "segregation_energy_on_the_site_nearest_the_fault's_middle_eV": {"r2SCAN": -0.001, "HSE06": -0.003, "PBEsol": 0.005}, "agreement": "Every method is within 0.01 of zero.", "sites": [{"height_ang": -0.95, "segregation_energy_eV": {"r2SCAN": -0.001, "HSE06": -0.003, "PBEsol": 0.005}, "r2SCAN": {"without_the_guest": {"stacking": "hexagonal", "neighbours_ang": "3 C at 1.888, 1 C at 1.893", "bader_charge_e": 2.88}, "neighbours_ang": "1 C at 1.547, 1 C at 1.557", "move_off_the_site_ang": 0.46, "bader_charge_e": -0.85, "moment_muB": 0.0, "gap_on_a_mesh_that_misses_the_band_edges_eV": 1.67}}, {"height_ang": 1.57, "segregation_energy_eV": {"r2SCAN": 0.009, "HSE06": 0.007, "PBEsol": 0.004}, "r2SCAN": {"without_the_guest": {"stacking": "cubic", "neighbours_ang": "4 C at 1.885", "bader_charge_e": 2.9}, "neighbours_ang": "2 C at 1.550", "move_off_the_site_ang": 0.45, "bader_charge_e": -0.85, "moment_muB": -0.0, "gap_on_a_mesh_that_misses_the_band_edges_eV": 1.64}}, {"height_ang": -3.47, "segregation_energy_eV": {"r2SCAN": 0.024}, "r2SCAN": {"without_the_guest": {"stacking": "cubic", "neighbours_ang": "4 C at 1.886", "bader_charge_e": 2.89}, "neighbours_ang": "2 C at 1.550", "move_off_the_site_ang": 0.47, "bader_charge_e": -0.85, "moment_muB": 0.0, "gap_on_a_mesh_that_misses_the_band_edges_eV": 1.66}}, {"height_ang": 4.09, "segregation_energy_eV": {"r2SCAN": 0.019}, "r2SCAN": {"without_the_guest": {"stacking": "cubic", "neighbours_ang": "4 C at 1.886", "bader_charge_e": 2.89}, "neighbours_ang": "2 C at 1.551", "move_off_the_site_ang": 0.47, "bader_charge_e": -0.85, "moment_muB": 0.0, "gap_on_a_mesh_that_misses_the_band_edges_eV": 1.66}}, {"height_ang": 6.6, "segregation_energy_eV": {"r2SCAN": 0.03}, "r2SCAN": {"without_the_guest": {"stacking": "cubic", "neighbours_ang": "4 C at 1.886", "bader_charge_e": 2.89}, "neighbours_ang": "2 C at 1.558", "move_off_the_site_ang": 0.47, "bader_charge_e": -0.84, "moment_muB": 0.0, "gap_on_a_mesh_that_misses_the_band_edges_eV": 1.66}}, {"height_ang": -8.5, "role": "the reference", "stands_at_eV": 0.0, "r2SCAN": {"without_the_guest": {"stacking": "cubic", "neighbours_ang": "4 C at 1.886", "bader_charge_e": 2.89}, "neighbours_ang": "2 C at 1.550", "move_off_the_site_ang": 0.47, "bader_charge_e": -0.85, "moment_muB": 0.0, "gap_on_a_mesh_that_misses_the_band_edges_eV": 1.65}}], "change_in_the_fault's_energy_for_each_percent_of_those_sites_mJ_per_m2": {"about": "It's an estimate for dilute guests spread at random, with no segregation. One part sums the energies on the 4 atomic planes of Si nearest the fault, and is uncertain by about 2.3, from the reference alone. The other is from the fault's own stress, as each per cent changes the lattice by +0.018%, taken as alike along all axes.", "r2SCAN": 1.1, "its_parts": {"from_the_sites": 1.0, "from_the_lattice": 0.1}}, "relaxation_volume_at_the_reference_from_the_cell's_pressure_r2SCAN_ang3": 1.1, "clean_fault_r2SCAN": {"energy_mJ_per_m2": -2.4, "expansion_along_the_normal_ang": 0.007, "volume_for_each_site_ang3": 10.34}, "perfect_crystal_r2SCAN": {"space_group": "F-43m (216)", "unstrained_cell_to_which_the_indices_refer": {"a_ang": 4.356, "b_ang": 4.356, "c_ang": 4.356, "alpha": 90.0, "beta": 90.0, "gamma": 90.0}, "bulk_modulus_at_fixed_shape_and_sites_GPa": 227, "unstrained_gap_eV": 1.72}, "structures_r2SCAN": {"about": "The atoms are those nearest the guest, in Å from it, with z along the fault's normal.", "cell_ang": [[9.241, -5.336, 0.0], [0.0, 10.671, 0.0], [0.0, 0.0, 35.227]], "at_a_height_of_-0.95_ang": ["O 0.000 0.000 0.000", "C -1.183 0.683 -0.726", "C 0.192 -0.110 1.541", "C 2.090 0.818 -0.984", "C 0.337 -2.218 -0.984", "Si -1.294 0.747 2.283", "Si -2.770 -0.207 -0.221", "Si -1.205 2.503 -0.221", "Si 1.820 0.729 2.184", "Si 0.279 -1.940 2.184", "Si -1.139 0.658 -2.703", "Si -1.226 -2.876 -0.271", "Si 1.879 2.500 -0.271", "C -2.801 -0.182 1.658", "C -1.242 2.517 1.658", "Si 3.430 -0.202 -0.268", "Si 1.890 -2.869 -0.268", "Si 1.902 0.689 -2.802", "Si 0.354 -1.992 -2.802"], "at_the_reference": ["O 0.000 0.000 0.000", "C 0.184 -0.106 1.535", "C -1.185 0.685 -0.731", "C 2.088 0.813 -0.997", "C 0.340 -2.215 -0.997", "Si -2.772 -0.208 -0.238", "Si -1.205 2.505 -0.238", "Si -1.276 -1.073 2.238", "Si 0.291 1.643 2.238", "Si 1.808 -1.044 2.146", "Si -1.136 0.656 -2.711", "Si 1.879 2.490 -0.277", "Si -1.217 -2.871 -0.277", "C -2.804 -0.183 1.634", "C -1.243 2.520 1.634", "Si 1.889 -2.875 -0.287", "Si 3.435 -0.198 -0.287", "Si 0.357 -1.992 -2.814", "Si 1.904 0.687 -2.814"]}, "notes_on_the_results": {"doubts": ["The two farthest sites differ by 0.030 eV, or 125% of the largest energy near the fault, so the reference is that uncertain.", "Though O has no moment, these aren't closed shells, as two carbon atoms beside it carry opposite moments of about 0.5 μB."]}, "run_times": ["r²SCAN relaxation of the perfect crystal, in the DFT code (2 atoms): 8 s on 8 vCPUs (AMD EPYC).", "r²SCAN relaxation of a fault, with single points of it and of the perfect crystal, in the DFT code (28 atoms): 40 s on 16 vCPUs (AMD EPYC).", "a search of a guest's sites and forms on the learned potential PET-MAD (336 atoms): 198 s on 16 vCPUs (Intel Xeon).", "r²SCAN runs of the wide cell without a guest, in the DFT code, 2 runs (336 atoms): 50 to 84 s each on 16 vCPUs (AMD EPYC, AMD EPYC 9755).", "r²SCAN relaxation and single point of a guest at one site, in the DFT code, 48 runs (336 atoms): 1,308 to 5,203 s each on 16 vCPUs (AMD EPYC, AMD EPYC 9755, Intel Xeon).", "HSE06 single points on r²SCAN's structures, in the DFT code (336 atoms): 72 s on one H100.", "PBEsol search for the perfect crystal's volume, in the DFT code (2 atoms): 3 s on 8 vCPUs (AMD EPYC).", "PBEsol single points on r²SCAN's structures, in the DFT code, 3 runs (336 atoms): 475 to 728 s each on 16 vCPUs (AMD EPYC 9755, Intel Xeon 6975P-C, Intel Xeon Platinum 8488C)."]}